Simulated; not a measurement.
{"formula": "Ca3Pd4", "space_group": "R-3", "property": "plasma frequency and Fermi velocity", "method": {"name": "r²SCAN", "program": "The DFT code and BoltzTraP2 26.3.1", "known_error": "In our tests on 28 metals, its plasma frequencies missed the measured ones by 13% in the median and were mostly too high, most of all in the magnets Fe and FeSn, at 1.7 and 2.6 times the measured."}, "notes": ["BoltzTraP2 interpolated the bands from 2838 irreducible k-points. The sums over the Fermi surface are at 300 K, without spin–orbit coupling. The plasma frequency is Drude's, unscreened. All electrons are taken to have one mean free path λ, which isn't calculated. Correlations that make electrons heavier are left out."], "values": {"plasma_frequency_eV": 3.65, "rms_fermi_velocity_1e5_m_per_s": 5.08, "resistivity_times_mean_free_path_1e-16_ohm_m2": 19.8, "lowest_plasma_frequency_eV": 3.54, "highest_plasma_frequency_eV": 3.7, "resistivity_times_mean_free_path_along_best_axis_1e-16_ohm_m2": 19.3, "resistivity_times_mean_free_path_along_worst_axis_1e-16_ohm_m2": 21.0}, "structure": {"cell": {"a": 13.177, "c": 5.759}, "sites": [["Ca", "18f", 0.0427, 0.2098, 0.2346], ["Pd", "3a", 0, 0, 0], ["Pd", "3b", 0, 0, 0.5], ["Pd", "18f", 0.0528, 0.2719, 0.7197]], "relaxed_in": "r²SCAN", "starting_structure": "a guess, made by putting other elements into another crystal's structure, and relaxing or resizing it with learned potentials"}, "ground_state": {"method": "r²SCAN", "program": "dft", "energy_above_hull_meV_per_atom": 70, "magnetic_order": "none"}, "notes_on_the_results": {"notes": ["The plasma frequency is 3.70 eV in the ab plane and 3.54 along c, with a root mean square of 3.65. On their own k-mesh, these sums have 0.41 states per eV and atom at the Fermi level.", "The resistivity times λ is 19.3 × 10⁻¹⁶ Ω m² in the ab plane and 21.0 along c, with a harmonic mean of 19.8."]}, "run_times": {"this_property": ["r²SCAN single point with band energies, 13 runs (14 atoms, 175 k-points): from 9 s (bands at 58 k-points) to 69 s (bands at 709 k-points) on 16 vCPUs, summing to 8.7 min.", "BoltzTraP2, band interpolation and Boltzmann transport, 5 runs (14 atoms, 7 bands): from 3 s (58 irreducible k-points) to 46 s (2,838 irreducible k-points) on 4 vCPUs (AMD EPYC), summing to 67 s.", "Together these used 2.4 vCPU-hours."]}}